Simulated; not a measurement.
{"title": "Diffusion of Cu through ordered TiTaN₂, as an interstitial", "series": ["Cu in conducting nitrides, between the sites", "Guests in ordered TiTaN₂, between the sites"], "method": "Plane-wave PAW DFT in our DFT code, in a neutral periodic cell of the ideal crystal, of fixed size, at 0 K, with no zero-point energy or spin–orbit coupling. The learned potential PET-OMat-S 1.0 proposed starting structures, and gives none of the values. r²SCAN relaxed them with quicker settings: a 2×2×2 k-mesh, a smearing of 0.2 eV, coarser grids, larger cores for a host's late metals, and plane waves that fade out around 390 eV. r²SCAN's energies are single points at those structures, on a 6×6×6 mesh (interpolated from a coarser one) with that cutoff at 510 eV and a search for lower electronic and magnetic states, and are extrapolated from a smearing of 0.1 eV to none. PBEsol, RPBE and optB86b-vdW gave single points on the coarse mesh, with spin only where r²SCAN has moments and with those structures stretched to each one's own lattice, and take r²SCAN's correction for the mesh. HSE06 did likewise at r²SCAN's lattice, for r²SCAN's lowest form and highest saddle alone, though a hybrid on so coarse a mesh is unreliable in a conductor. Tantalum has 13 valence electrons.", "search": "The potential found 11 forms and tried 34 paths between them. r²SCAN then made 14 relaxations, screened the saddles that could matter by single points, and made 3 climbing-image elastic bands, from bent starts. No saddle's vibrations were calculated. The search lets the guest push out a host atom that stays near, but adds no other defect to the ideal crystal. This is diffusion through the perfect lattice, while in a real film grain boundaries are often much faster.", "definitions": "The migration barrier is the highest saddle of the lowest path found on which the guest can travel without end, over the defect's lowest form. The highest saddle over the guest's own element is the solution energy plus the barrier. The guest comes from face-centred cubic Cu. A relaxation volume is by how much the defect would swell the crystal at a fixed shape (which the bulk modulus also assumes), and directions are on the conventional cell's three axes.", "known_errors": "Interstitials' barriers in compounds haven't been checked against measurements. In tests, a final mesh 1.6 times as dense moved 9 barriers by 0.01 eV on average (0.4% of their size, and 0.03 eV at most), and 21 vacancies' formation energies by 0.03 eV on average (1.4% of their size, and 0.13 eV at most). Cells of twice the size moved 14 barriers by 0.09 eV on average (3.0% of their size, and 0.39 eV at most), and 12 vacancies' formation energies by 0.07 eV on average (2.3% of their size, and 0.29 eV at most). VASP in our DFT code's place moved 7 barriers by 0.01 eV on average (0.3% of their size, and 0.02 eV at most), and 4 vacancies' formation energies by 0.01 eV on average (0.3% of their size, and 0.02 eV at most). The search can miss a lower path or form. Of 53 routes that a test searched again, twice as hard and with other potentials, 4 ended with a saddle or a resting form over 0.1 eV lower, and 2 with one that much higher, by up to 23% of the barrier. ", "host": {"name": "ordered TiTaN₂", "structure": "rock salt with its two metals in the γ-LiFeO₂ order, as a model of the random alloy", "space_group": "I4_1/amd (141)", "r²SCAN lattice constants, Å": [4.319, 4.319, 8.647], "r²SCAN bulk modulus, GPa": 322, "supercell": "128 sites, at least 12.22 Å from their images", "formation energy, eV per atom": {"r²SCAN": -1.5, "PBEsol": -1.53, "RPBE": -1.12, "optB86b-vdW": -1.53}, "r²SCAN mean Bader charges, e": {"Ti": 1.74, "Ta": 2.06, "N": -1.9}}, "values": {"migration barrier, eV": {"r²SCAN": 0.89, "PBEsol": 0.78, "RPBE": 0.67, "optB86b-vdW": 0.74, "HSE06": 0.93}, "solution energy, eV": {"r²SCAN": 7.09, "PBEsol": 7.65, "RPBE": 7.24, "optB86b-vdW": 7.48}, "highest saddle over the guest's own element, eV": {"r²SCAN": 7.99, "PBEsol": 8.43, "RPBE": 7.91, "optB86b-vdW": 8.22}, "directions": "That barrier is for travel along [1 0 0] or any equivalent.", "migration barrier in all three dimensions, eV": {"r²SCAN": 0.92, "PBEsol": 0.87, "RPBE": 0.76, "optB86b-vdW": 0.82}, "agreement": "r²SCAN, PBEsol, RPBE and optB86b-vdW put the migration barrier from 0.67 to 0.89 eV, a spread of 25% of r²SCAN's value."}, "rates": {"about": "Each is log₁₀ of a rate in s⁻¹, as ν exp(−E/kT) with that functional's energy. ν is 3.6 THz, the frequency in a sine-shaped well of the limiting hop's r²SCAN height, length and mass. That leaves out the entropy and the number of equivalent hops, which can add two or more decades, and an error of 0.1 eV is 0.75 decades at 400 °C.", "one interstitial's passages over the highest saddle": {"100 °C": {"r²SCAN": 0.5, "PBEsol": 2.1, "RPBE": 3.5, "optB86b-vdW": 2.6}, "400 °C": {"r²SCAN": 5.9, "PBEsol": 6.7, "RPBE": 7.6, "optB86b-vdW": 7.1}, "800 °C": {"r²SCAN": 8.4, "PBEsol": 8.9, "RPBE": 9.4, "optB86b-vdW": 9.1}}}, "the lowest form, in r²SCAN": {"form": "The guest lies off the sites, 1.71 Å from the nearest.", "guest's nearest atoms' distances, Å": {"N": [1.88, 1.88, 2.03, 2.03], "Ti": [2.21, 2.21], "Ta": [2.38, 2.38]}, "guest's Bader charge, e": 0.46, "guest's Bader volume, Å³": 8.0, "guest's moment, μB": 0.0, "relaxation volume, Å³": 18.3, "atoms around the guest (x y z from it, Å)": "N -1.20 -0.83 1.18; N 1.20 -0.83 -1.18; N -1.07 1.34 -1.08; N 1.07 1.34 1.08; Ti -1.39 -1.02 -1.38; Ti 1.39 -1.02 1.38; Ta -1.26 1.56 1.27; Ta 1.26 1.56 -1.27; N -1.06 -3.00 -1.07; N 1.06 -3.00 1.07; Ta 1.13 -3.03 -1.16; Ta -1.13 -3.03 1.16"}, "the highest saddle, in r²SCAN": {"on a hop in which": "the guest moves 2.16 Å", "guest's nearest atoms' distances, Å": {"N": [1.8, 1.81], "Ti": [2.11], "Ta": [2.24]}, "guest's Bader charge, e": 0.38, "guest's Bader volume, Å³": 8.7, "guest's moment, μB": 0.0, "relaxation volume, Å³": 19.1, "atoms around the guest (x y z from it, Å)": "N -1.13 -0.02 -1.41; N 1.40 -0.01 1.15; Ti -1.51 -0.04 1.47; Ta 1.56 -0.01 -1.61; N -1.00 2.01 0.99; N -1.02 -2.06 0.96; Ti -0.99 2.22 -1.15; N 1.21 2.06 -1.26; N 1.21 -2.08 -1.23; Ta 1.21 2.24 0.97; Ta 1.19 -2.24 1.02; Ti -0.98 -2.26 -1.26; Ti 1.25 -0.03 3.19; N -0.97 0.01 3.32; N -3.36 0.00 0.93; Ta -3.25 0.01 -1.31"}, "path": {"about": "Energies here are r²SCAN's with the quicker settings, over form A, which is the lowest with the final ones. These hops can be repeated without end, and each round advances the guest by 2.16 Å along [1 0 0] on average.", "forms": {"A": {"energy, eV": 0.0, "form": "The guest lies off the sites, 1.71 Å from the nearest."}}, "hops": [{"from": "A", "to": "A", "in which": "the guest moves 2.16 Å", "top, eV": 0.88}]}, "run_times": ["r²SCAN relaxation of the perfect supercell, in our DFT code (128 atoms): 82 s on 16 vCPUs (AMD EPYC).", "r²SCAN single points at the full cutoff, on the fine mesh with a search for lower electronic states, and on the coarse mesh, in our DFT code, 4 runs (128 to 129 atoms): 697 to 909 s each on 32 vCPUs (AMD EPYC).", "single points in PBEsol, RPBE, optB86b-vdW, in our DFT code, 2 runs (128 to 129 atoms): 118 to 1,005 s each on 8 vCPUs (AMD EPYC, Intel Xeon).", "relaxations of a reference crystal or molecule in each functional, in our DFT code, 10 runs (1 to 8 atoms): 5 to 110 s each on 8 vCPUs (AMD EPYC).", "a search for forms and paths with the learned potential PET-OMat-S 1.0, which only proposes structures (129 atoms): 571 s on 8 vCPUs (AMD EPYC).", "a stretch of the search for the lowest path, which is many r²SCAN relaxations and elastic bands, in our DFT code, 2 runs (129 atoms): 457 to 3,071 s each on 16 vCPUs (AMD EPYC).", "single points in HSE06, in our DFT code (129 atoms): 61 s on one H200."]}